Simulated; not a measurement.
{"film": "amorphous In–Ga oxide (In:Ga = 3:1)", "defect": "one F in place of an O", "series": "F atoms in place of O in amorphous In–Ga oxide (In:Ga = 3:1), from site to site", "method": "Plane-wave PAW DFT in our DFT code, at the one k-point (¼, ¼, ¼) and at the film's own fixed lattice. r²SCAN found the structures, with the middle of a smooth cutoff at 330 eV in the searches and then at 540 eV. HSE06, DD-PBE0 and HISS are single points at those structures, at 510 eV. DD-PBE0 has 1/ε∞ = 0.255 of exact exchange, by the film's calculated ε∞, and HISS is a double range-separated hybrid. An even number of electrons was relaxed without spin, and then tested for a lower magnetic state in r²SCAN, but not in the hybrids. \"HSE06, relaxed\" is no single point, but has each structure converged again in HSE06. At each charge DFT relaxed starting structures about the site. Where a first round of those gave a form of the wanted sort, with an even number of electrons, a learned potential proposed more. The lowest form of that sort was taken, which needn't be the lowest in the cell. Where hops were searched, it then settled, step by step, into any lower minimum that it reaches with its charge kept, either over less than 0.2 eV or, if that minimum is no hop away, by a way no higher than its lowest hop. The film wasn't annealed about it. At +1 it's the ion F⁻ at the chosen O's site, or within 2.5 Å of it. At −1, r²SCAN searched for a form that traps two further electrons on metals, of which one lies within 4.2 Å of that site or of the ion. Where there is none, or the level (+1/−1) lies over the conduction edge, it's a shallow donor as far as this search shows, and any such trap is at most metastable. Its starts had the ion at or beside its site, so that form and level are for an ion that has had no time to diffuse away. Parting into a neutral vacancy and a distant ion is often lower, and is estimated apart, where both were calculated. That adds the vacancy's formation energy to that of the added ion that is its cell's lowest in r²SCAN, with no interaction or barrier. Charge 0 wasn't searched, since all three traps of one electron that we tested gave it to the band in a larger cell. A hop moves the defect by over 1.5 Å, or changes which anions are bonded to each other. It keeps its charge all the way, and in r²SCAN has a barrier back of at least 0.15 eV. Ways on which the charge leaves for a band weren't aimed at, and don't count. A move of under 2.5 Å counts only if the ion both loses a metal and gains one. Changing places with an O was hardly searched. A hop may only cross the void that it's in, and leaving that can take several times as much, so the lowest doesn't show how mobile it is. Its hops were aimed at places between the film's atoms. Most leave its own site vacant, though an O may move in. Those by way of a second vacancy, which may be far lower, weren't searched. A hop's barrier is r²SCAN's highest saddle over the start, with no zero-point energy or correction for images. Where it has several, those within 0.1 eV of that one were tested too, and some lower ones, as where its prefactor is large. Its rate adds the waiting time over any of them that lengthens the wait by a quarter or more in some method. An untested one may still be the slowest. A rate is along that one way, and counts no time in any minimum but the start. A hop's end may fall further. A single hop may be undone, so these aren't the activation energies of diffusion. Climbing-image nudged elastic bands (NEBs) ran towards the likeliest neighbouring minima. A saddle was sought at each hump, and any that converged was relaxed down both sides, until saddles, or NEBs with no hump, joined the two ends, or a few rounds had run. The lowest hops found are given, with each sort of end in turn. Rates are from harmonic transition-state theory with quantum modes and no thermal expansion, times Skodje and Truhlar's tunnelling factor for a parabolic barrier. A prefactor is one saddle's rate divided by exp(−barrier/kT), so it includes the zero-point energy, which the barrier leaves out. Every method's rate has r²SCAN's prefactor, in which any other mode within 15 cm⁻¹ of zero counts as 15. The modes are the whole cell's, at the lower cutoff. Structures and charges are r²SCAN's. A way that was still unjoined after a few rounds of NEBs was dropped, unless those put it under every joined hop, in which case more were run. In, Ga and Zn count as bonded to O, F or N within 2.65, 2.35 and 2.5 Å, and to Cl within 0.35 more. Two anions are bonded within 2.1 Å, or 2.3 with Cl. A metal's count of O leaves out an added O₂. Its bond to O is broken or made if it passes that length by 0.15 Å on both sides.", "film's_making": "The film is modelled by 8 cubic, periodic and stoichiometric cells of 180 atoms, with no surface and no hydrogen of their own. A learned potential cooled each from a melt, at 10 K/ps from 1,900 to 700 K, at no pressure. r²SCAN relaxed the cells to zero pressure, though a cube keeps a shear stress of about 1 GPa, and aged them: it put a vacancy (neutral, and +2) or a proton at each O, or a hydride beside each metal atom, relaxed, undid that and relaxed again, and kept any form that was over 0.04 eV lower with no O–O or metal–metal bond. A wider search can still find lower ones. A sputtered or ALD film isn't made so, and its structure may differ.", "known_errors": "At 14 sites of seven such defects in two compositions, r²SCAN's search was repeated with about twice the starts and paths. Two, of F and Cl in an O's place, found lower starts and hadn't ended. Of the others' 14 lowest barriers, eight stayed within 0.05 eV, and six fell, by 3 to 23%, so a lower hop is often missed. Converged again in cells four times as large, in r²SCAN at the lower cutoff, 13 barriers moved by 0.06 eV (root mean square; 4% of their mean), and one of them by about 20%. Another, which moves 26 atoms, didn't converge there. At the same structures, 94 r²SCAN barriers, none of them O₂'s, differed in VASP by 0.05 eV (root mean square; 4% of their mean), and the oxide ion's by 9%. Against the RPA at the same structures, 131 barriers of F, Cl, N₂ and the oxide ion differed by 8% in r²SCAN, 4% in HSE06, 5% in DD-PBE0 and 14% in HISS (root mean squares, over their mean of 1.3 eV). These defects' prefactors weren't tested, and nor was the harmonic approximation.", "lab_check": "We know of no measured barrier or rate that is surely this defect's, so these values are unchecked.", "cell": {"atoms": "In54 Ga18 O108", "side_Å": 13.25, "film's_density_g/cm³": 6.51}, "site": "cell 8, site 176 (In4), an O that was chosen at random, apart from its cell's others", "charges": [{"charge": "+1", "start": {"it_is": "a fluoride ion", "its_anions": [{"atom": "F", "its_metals_(and_how_many_O_each_has)": "In at 2.25 Å (5 O), In at 2.33 Å (5 O), In at 2.56 Å (5 O)", "Bader_charge_e": -0.82}]}, "search": "18 relaxations at neighbouring places, 17 NEBs and 21 saddles, some of which may be the same", "hops": [{"hop": "F moves to another place", "its_move_Å": 2.59, "its_metals": {"kept": "In2", "lost": "In", "gained": "Ga"}, "from_its_site_at_the_start_and_the_end_Å": [0.2, 2.6], "an_O_ends_within_1_Å_of_where_it_was": false, "saddles_on_the_way": 1, "film's_change": {"furthest_move": "F by 2.59 Å", "move_over_0.5_Å": "1 F, 3 O and 1 In", "bonds_broken": "2 In–O and 1 Ga–O", "bonds_made": "2 In–O"}, "saddle": {"its_unstable_mode_moves_most": "F", "its_anions": [{"atom": "F", "its_metals_(and_how_many_O_each_has)": "In at 2.06 Å (4 O), In at 2.14 Å (5 O)", "Bader_charge_e": -0.8}], "atoms_within_3.5_Å_of_the_moving_F_xyz": "F 0.00 0.00 0.00; In 0.34 1.28 1.57; In -0.01 -1.44 -1.58; O -0.92 2.33 0.21; O -0.19 -2.63 0.19; O -1.54 0.05 -2.18; O 2.06 -1.58 -0.64; Ga -2.07 1.40 -0.98; O 1.13 -0.89 2.28; Ga 1.68 -2.19 1.04; Ga 2.66 0.07 -1.30; O 1.25 -0.11 -2.69; O -1.04 0.71 2.98; O 2.33 2.00 -1.08; In 0.60 3.23 -0.86; O -3.35 0.92 0.32", "imaginary_wavenumber_cm⁻¹": 100}, "end": {"it_is": "a fluoride ion", "its_anions": [{"atom": "F", "its_metals_(and_how_many_O_each_has)": "Ga at 2.05 Å (5 O), In at 2.10 Å (4 O), In at 2.35 Å (5 O)", "Bader_charge_e": -0.8}]}, "end_over_the_start_eV": {"r²SCAN": 2.05, "HSE06": 2.09, "DD-PBE0": 2.1, "HISS": 2.22, "HSE06, relaxed": 2.08}, "barrier_eV": {"r²SCAN": 2.3, "HSE06": 2.32, "DD-PBE0": 2.33, "HISS": 2.44, "HSE06, relaxed": 2.31}, "barrier's_range_across_methods": {"eV": 0.15, "percent_of_their_mean": 6}, "zero-point_change_eV": -0.01, "rates": {"100 °C": {"prefactor_THz": 100.0, "log10_of_the_rate_per_second": {"r²SCAN": -17.0, "HSE06": -17.4, "DD-PBE0": -17.5, "HISS": -19.0, "HSE06, relaxed": -17.2}, "range_in_decades": 2.0}, "250 °C": {"prefactor_THz": 110.0, "log10_of_the_rate_per_second": {"r²SCAN": -8.1, "HSE06": -8.3, "DD-PBE0": -8.4, "HISS": -9.5, "HSE06, relaxed": -8.2}, "range_in_decades": 1.4}, "400 °C": {"prefactor_THz": 110.0, "log10_of_the_rate_per_second": {"r²SCAN": -3.1, "HSE06": -3.3, "DD-PBE0": -3.4, "HISS": -4.3, "HSE06, relaxed": -3.2}, "range_in_decades": 1.1}}}], "barriers_of_the_other_hops_that_were_found,_in_r²SCAN_at_the_lower_cutoff_eV": [3.47]}], "note_on_the_runs": "A run of rough relaxations has up to four, with the time of all and the steps of the longest.", "run_times": ["rough r²SCAN relaxations of a search, in our DFT code, 5 runs (180 atoms): 399 to 1,389 s each on 4 vCPUs (AMD EPYC 9755, Intel Xeon).", "rough r²SCAN bands, with their saddles and descents, in our DFT code, 17 runs (180 atoms): 397 to 8,689 s each on 4 vCPUs (AMD EPYC, AMD EPYC 9755, Intel Xeon).", "r²SCAN saddle search and single point, in our DFT code (180 atoms): 314 s on 8 vCPUs (Intel Xeon).", "single points in HSE06, DD-PBE0, HISS, with the search for lower states, in our DFT code, 2 runs (180 atoms): 41 s each on one H100.", "HSE06 saddle search and single point, in our DFT code (180 atoms): 33 s on one H100.", "r²SCAN relaxation and single point, in our DFT code (180 atoms): 216 s on 8 vCPUs (AMD EPYC).", "HSE06 relaxation and single point, in our DFT code (180 atoms): 24 s on one H100.", "the whole cell's rough r²SCAN force constants, by finite differences, in our DFT code, 2 runs (180 atoms): 233 to 271 s each on one H100."]}